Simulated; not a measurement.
{"formula": "Y2GeSe", "space_group": "I4_1/amd", "property": "plasma frequency and Fermi velocity", "method": {"name": "r²SCAN+rVV10", "program": "The DFT code and BoltzTraP2 26.3.1", "known_error": "In our tests on 28 metals, its plasma frequencies missed the measured ones by 13% in the median and were mostly too high, most of all in the magnets Fe and FeSn, at 1.7 and 2.6 times the measured."}, "notes": ["BoltzTraP2 interpolated the bands from 4641 irreducible k-points. The sums over the Fermi surface are at 300 K, without spin–orbit coupling. The plasma frequency is Drude's, unscreened. All electrons are taken to have one mean free path λ, which isn't calculated. Correlations that make electrons heavier are left out."], "caution": "The crystal's structure or ground state is in some doubt; see the notes after the results.", "values": {"plasma_frequency_eV": 1.79, "rms_fermi_velocity_1e5_m_per_s": 5.02, "resistivity_times_mean_free_path_1e-16_ohm_m2": 80.6, "lowest_plasma_frequency_eV": 1.75, "highest_plasma_frequency_eV": 1.88, "resistivity_times_mean_free_path_along_best_axis_1e-16_ohm_m2": 73.8, "resistivity_times_mean_free_path_along_worst_axis_1e-16_ohm_m2": 84.5}, "structure": {"origin_choice": 2, "cell": {"a": 5.804, "c": 11.69}, "sites": [["Y", "8e", 0, 0.25, 0.1201], ["Ge", "4a", 0, 0.75, 0.125], ["Se", "4b", 0, 0.25, 0.375]], "relaxed_in": "r²SCAN+rVV10", "starting_structure": "a guess, made by putting other elements into another crystal's structure, and relaxing or resizing it with learned potentials"}, "ground_state": {"method": "r²SCAN+rVV10", "program": "dft", "energy_above_hull_meV_per_atom": 0, "magnetic_order": "none"}, "notes_on_the_results": {"notes": ["The plasma frequency is 1.75 eV in the ab plane and 1.88 along c, with a root mean square of 1.79. On their own k-mesh, these sums have 0.12 states per eV and atom at the Fermi level.", "The resistivity times λ is 84.5 × 10⁻¹⁶ Ω m² in the ab plane and 73.8 along c, with a harmonic mean of 80.6.", "The remaining notes are on the crystal's structure and ground state.", "Learned potentials relaxed some other structures of this formula and put them higher, and DFT didn't calculate them, so one may still be lower."]}, "run_times": {"this_property": ["r²SCAN+rVV10 single point with band energies (8 atoms, 245 k-points, bands at 46 k-points): 15 s on 4 vCPUs (AMD EPYC).", "r²SCAN+rVV10 single point with band energies, 12 runs (8 atoms, 245 k-points): from 8 s (bands at 105 k-points) to 44 s (bands at 1,590 k-points) on 16 vCPUs (AMD EPYC), summing to 4.2 min.", "BoltzTraP2, band interpolation and Boltzmann transport, 5 runs (8 atoms, 7 bands): from 4 s (278 irreducible k-points) to 20 s (1,590 irreducible k-points) on 4 vCPUs (AMD EPYC), summing to 41 s.", "BoltzTraP2, band interpolation and Boltzmann transport (8 atoms, 7 bands, 4,641 irreducible k-points): 94 s on 32 vCPUs (Intel Xeon).", "Together these used 2.0 vCPU-hours."]}}